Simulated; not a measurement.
{"material": "P4/mmm NbRu(101) on Fd-3m Si(110)", "family": "metals on semiconductors and insulators", "design": {"substrate": "Si", "film": "NbRu", "fit": 1}, "method": "One abrupt interface between two stoichiometric slabs in vacuum, at 0 K, with the film strained to the substrate. Indices are on the axes of each space group's standard setting. Each crystal was relaxed beforehand in r²SCAN+rVV10 in VASP. The learned potential PET-MAD ranked its faces and endings, and with D3 chose the arrangement, and but for magnetic metals and some other magnets set the film's thinning and inner displacements and each slab's far face, which DFT holds as they are. r²SCAN+rVV10 in our DFT code (PAW, 480 eV, dipole correction) relaxed up to 6 Å on each side of the interface, and the same atoms of each slab alone, for up to three pairs of endings. The values are those of the pair with the highest work of separation less the cost of its two cuts, which is the potential's less what the bare slabs gain in DFT. Band edges are those of the unstrained bulk crystals in HSE06, plus any spin–orbit shift from r²SCAN in VASP, lined up by the atoms' potentials in each slab's middle, and followed to the interface along any field there.", "check_against_measurements": {"summary": "The barriers were compared with published measurements on 249 pairs, whatever face was measured and with a pair's two barriers related by its measured gap, and were 0.45 eV off for electrons and 0.53 for holes (root mean square), with the largest misses on wide gaps. Their differences between two substrates under one metal beat predicting none, though for electrons only narrowly without the gaps of over 5 eV, but those between two metals on one substrate didn't: they were 0.44 eV off against 0.38, though 70% of those measured at 0.2 eV or more had the right sign. The works were compared with those of 62 pairs, mostly from liquid drops on ceramics or glass and then raised by 28% (the median by which the solid metals' calculated surface energies exceed their liquids' measured surface tensions), and were 0.76 J/m² too high on average, most of all on nitrides, SiC and diamond, and their differences were worse than predicting none (1.04 against 0.54 J/m²). The dipole is unchecked. Where two metals' barriers were calculated to differ by 0.65 eV or more, the measured difference was typically a third of that, so a ranking of metals is the calculation's, and may not hold in real contacts. The 25 electron barriers that were calculated at 0.6 eV or less, with 1.5 eV or more for holes, were 0.5 eV too low on average. About a fifth of the library was added after this comparison: most of its magnets, ordered alloys and semimetals, every crystal of over 24 atoms, and those with Pr, Nd or a noble gas. Eleven electron barriers with those metals, seven of them Cr's, were then 0.77 eV off, or 0.43 without Cr on BN, which was 2.2 eV too low. Three more were stopped unfinished.", "properties": {"electron barrier": {"bar": "missed, with an error in a change of substrate of 0.63 eV, against a bar of 0.40 and 1.31 for predicting no change", "least_change_taken_as_resolved": "0.65 eV"}, "hole barrier": {"bar": "missed, with an error in a change of substrate of 0.80 eV, against a bar of 0.40 and 1.71 for predicting no change", "least_change_taken_as_resolved": "0.8 eV"}}, "failed": {"a barrier's change between two metals on one substrate": "an error of 0.44 eV, against a bar of 0.40 and 0.38 for predicting no change", "work of separation": "an error in a change of 1.04 J/m², against a bar of 0.45 and 0.54 for predicting no change"}}, "known_limit": "Against measurements of liquid metals on crystals with a gap, this method's works of separation did worse than predicting no change. They are those of ideal, clean faces, and can be many times the measured ones, above all on diamond, SiC and nitrides. Our DFT code often warns that a k-mesh, which is shifted off Γ, lacks the crystal's symmetry. For 107 bulk crystals with that warning, the HSE06 gaps were within 0.1 eV of VASP's. Its effect on the slabs is untested.", "warnings": ["Nothing tests how far the two crystals would react in time, or whether this interface could be grown. Other faces, endings or oxygen contents can give very different values."], "caution": "Some of these results are doubtful; see the notes after them.", "substrate": {"formula": "Si", "space_group": "Fd-3m", "lattice_lengths_A": [5.431, 5.431, 5.431], "face": "(110)", "cells_in_the_ending": 1, "outer_planes_before_relaxing": "Si₂, Si₂ at 1.9 Å", "hse06_gap_eV": 1.12, "r2scan_rvv10_gap_without_spin_orbit_coupling_eV": 0.72, "spin_orbit_coupling_included": false, "bare_ionisation_energy_eV": 5.53, "bare_electron_affinity_eV": 4.41}, "film": {"formula": "NbRu", "space_group": "P4/mmm", "lattice_lengths_A": [3.039, 3.039, 3.399], "face": "(101)", "cells_in_the_ending": 1, "outer_planes_before_relaxing": "NbRu, NbRu at 2.3 Å", "on_the_relaxed_bare_face": "each element's outermost atom lies at a depth of 0.0 Å for Nb and 0.3 Å for Ru", "note": "The lattice lengths are the unstrained crystal's, and the bare levels the strained film's.", "bare_work_function_eV": 4.45}, "fit": "3 cells of NbRu(101) on 2 of Si(110), with [1-1-1] along [001], in 41.7 Å² and 88 atoms; the film is strained by +3.2% and −2.7% in the plane and +0.0% along its normal", "values": {"electron_barrier_eV": 0.46, "hole_barrier_eV": 0.65, "work_of_separation_J_per_m2": 3.76, "shortest_distance_across_A": 2.45, "interface_dipole_eV": -0.43}, "standard_errors": {}, "definitions": {"electron_barrier_eV": "The substrate's conduction edge less the Fermi level.", "hole_barrier_eV": "The Fermi level less the substrate's valence edge.", "work_of_separation_J_per_m2": "The energy to part the interface into two relaxed slabs, with the film still strained.", "shortest_distance_across_A": "The shortest distance between an atom of the substrate and one of the film.", "interface_dipole_eV": "How far joining raises the film's levels against the substrate's, from where a common vacuum level puts them."}, "search": ["the learned potential PET-MAD, with D3's dispersion, relaxed 32 placings, and has a work of separation of 4.17 J/m² for this one", "Si ends, before relaxing and in one cell of its face, in Si₂, Si₂ at 1.9 Å", "NbRu ends, before relaxing and in one cell of its face, in NbRu, NbRu at 2.3 Å", "the far face of Si, away from the interface, is capped with hydrogen, which the count of atoms includes"], "other_endings": [], "bonding": "shortest distance across 2.45 Å (Ru–Si, the film's atom first); contacts within 1.17 times their covalent radii and 0.7 Å of both atoms' shortest: Ru–Si 9.6 per nm² at 2.45–2.59 Å, Nb–Si 19.2 per nm² at 2.63–2.97 Å", "structure": {"cell_A": [[0.0, 5.431, 0.0], [-7.681, 0.0, 0.0], [0.0, 0.0, 50.4]], "symbols": "Si Si Si Si Si Si Si Si Si Si Si Si Si Si Si Si Si Si Si Si Si Si Si Si H H Si Si Si Si Si Si Si Si Si Si Si Si Si Si Si Si Si Si Si Si Si Si Si Si H H Nb Ru Nb Ru Nb Ru Nb Ru Nb Ru Nb Ru Nb Ru Nb Ru Nb Ru Nb Ru Nb Ru Nb Ru Nb Ru Nb Ru Nb Ru Nb Ru Nb Ru Nb Ru", "substrate_atoms": 52, "positions_from_the_learned_potential_A": [[-3.83, 1.35, 8.59], [-1.91, 0.02, 8.59], [-1.91, 4.08, 10.49], [-3.83, 2.72, 10.49], [-3.84, 1.36, 12.41], [-1.92, 0.0, 12.41], [-1.92, 4.07, 14.32], [-3.84, 2.72, 14.32], [-3.84, 1.36, 16.24], [-1.92, 0.0, 16.24], [-1.92, 4.07, 18.16], [-3.84, 2.72, 18.16], [-3.84, 1.36, 20.08], [-1.92, 0.0, 20.08], [-1.92, 4.07, 22.0], [-3.84, 2.72, 22.0], [-3.84, 1.36, 23.92], [-1.92, 0.0, 23.92], [-1.92, 4.07, 25.83], [-3.84, 2.72, 25.83], [-3.84, 1.33, 27.73], [-1.93, 0.01, 27.73], [-1.97, 4.14, 29.66], [-3.81, 2.64, 29.66], [-3.83, 2.22, 7.38], [-1.91, 4.58, 7.38], [-7.67, 1.35, 8.59], [-5.75, 0.02, 8.59], [-5.75, 4.08, 10.49], [-7.67, 2.72, 10.49], [-7.68, 1.36, 12.41], [-5.76, 0.0, 12.41], [-5.76, 4.07, 14.32], [0.0, 2.72, 14.32], [0.0, 1.36, 16.24], [-5.76, 0.0, 16.24], [-5.76, 4.07, 18.16], [0.0, 2.72, 18.16], [0.0, 1.36, 20.08], [-5.76, 0.0, 20.08], [-5.76, 4.07, 22.0], [-7.68, 2.72, 22.0], [-7.68, 1.36, 23.92], [-5.76, 0.0, 23.92], [-5.76, 4.07, 25.84], [-0.0, 2.72, 25.84], [-0.0, 1.36, 27.75], [-5.77, 5.43, 27.75], [-5.76, 4.21, 29.75], [-0.01, 2.57, 29.75], [-7.67, 2.22, 7.38], [-5.75, 4.58, 7.38], [-4.15, 4.34, 43.02], [-6.7, 3.44, 42.8], [-5.42, 2.53, 40.73], [-5.42, 5.24, 40.79], [-4.17, 4.31, 38.48], [-6.73, 3.4, 38.48], [-5.47, 2.49, 36.28], [-5.43, 5.22, 36.22], [-4.19, 4.28, 33.98], [-6.74, 3.39, 33.99], [-5.51, 2.41, 31.63], [-5.4, 5.24, 31.93], [-6.71, 0.72, 43.02], [-1.58, 5.25, 42.8], [-0.3, 4.34, 40.73], [-0.3, 1.62, 40.79], [-6.73, 0.69, 38.48], [-1.61, 5.21, 38.48], [-0.32, 4.29, 36.27], [-0.36, 1.56, 36.21], [-6.73, 0.67, 34.03], [-1.65, 5.2, 33.98], [-0.28, 4.37, 31.63], [-0.39, 1.54, 31.93], [-1.59, 2.53, 43.02], [-4.14, 1.63, 42.8], [-2.86, 0.72, 40.73], [-2.86, 3.43, 40.79], [-1.61, 2.5, 38.48], [-4.17, 1.59, 38.48], [-2.89, 0.68, 36.28], [-2.89, 3.39, 36.2], [-1.6, 2.5, 33.98], [-4.14, 1.58, 33.98], [-2.9, 0.67, 31.52], [-2.89, 3.39, 31.93]], "relaxed_positions_A": [[-3.83, 1.35, 8.59], [-1.91, 0.02, 8.59], [-1.91, 4.08, 10.49], [-3.83, 2.72, 10.49], [-3.84, 1.36, 12.41], [-1.92, 0.0, 12.41], [-1.92, 4.07, 14.32], [-3.84, 2.72, 14.32], [-3.84, 1.36, 16.24], [-1.92, 0.0, 16.24], [-1.92, 4.07, 18.16], [-3.84, 2.72, 18.16], [-3.84, 1.36, 20.08], [-1.92, 0.0, 20.08], [-1.92, 4.07, 22.0], [-3.84, 2.72, 22.0], [-3.84, 1.36, 23.92], [-1.92, 0.0, 23.92], [-1.92, 4.07, 25.83], [-3.85, 2.72, 25.84], [-3.85, 1.34, 27.75], [-1.93, 0.0, 27.74], [-2.0, 4.18, 29.71], [-3.79, 2.61, 29.71], [-3.83, 2.22, 7.38], [-1.91, 4.58, 7.38], [-7.67, 1.35, 8.59], [-5.75, 0.02, 8.59], [-5.75, 4.08, 10.49], [-7.67, 2.72, 10.49], [-7.68, 1.36, 12.41], [-5.76, 0.0, 12.41], [-5.76, 4.07, 14.32], [0.0, 2.72, 14.32], [0.0, 1.36, 16.24], [-5.76, 0.0, 16.24], [-5.76, 4.07, 18.16], [0.0, 2.72, 18.16], [0.0, 1.36, 20.08], [-5.76, 0.0, 20.08], [-5.76, 4.07, 22.0], [-7.68, 2.72, 22.0], [-7.68, 1.36, 23.92], [-5.76, 0.0, 23.92], [-5.77, 4.08, 25.85], [0.0, 2.71, 25.85], [-0.01, 1.37, 27.8], [-5.77, 5.41, 27.8], [-5.74, 4.17, 29.8], [-0.05, 2.6, 29.8], [-7.67, 2.22, 7.38], [-5.75, 4.58, 7.38], [-3.8, 4.82, 43.14], [-6.36, 3.92, 42.92], [-5.08, 3.01, 40.84], [-5.08, 5.72, 40.9], [-3.82, 4.79, 38.6], [-6.38, 3.88, 38.6], [-5.43, 2.52, 36.46], [-5.43, 5.24, 36.17], [-4.19, 4.27, 34.09], [-6.75, 3.37, 34.03], [-5.49, 2.39, 31.74], [-5.37, 5.24, 31.97], [-6.36, 1.2, 43.14], [-1.24, 5.73, 42.92], [0.04, 4.82, 40.84], [0.04, 2.1, 40.9], [-6.38, 1.17, 38.6], [-1.26, 5.69, 38.6], [-0.31, 4.33, 36.46], [-0.3, 1.61, 36.17], [-6.74, 0.66, 34.11], [-1.64, 5.18, 34.04], [-0.3, 4.36, 31.74], [-0.42, 1.52, 31.97], [-1.24, 3.01, 43.14], [-3.8, 2.11, 42.92], [-2.52, 1.2, 40.84], [-2.52, 3.91, 40.9], [-1.26, 2.98, 38.6], [-3.82, 2.07, 38.6], [-2.86, 0.71, 36.45], [-2.87, 3.43, 36.18], [-1.62, 2.47, 34.1], [-4.17, 1.56, 34.04], [-2.9, 0.66, 31.65], [-2.89, 3.38, 32.01]], "largest_force_eV_per_A": 0.052}, "notes_on_the_results": {"warnings": ["Alone, the slab of Si has states deep in its gap, as a face that isn't fully reconstructed does. Its bare levels, the dipole and the work may therefore be far from a real surface's, and so may the line-up where the crystals hardly bond."]}, "run_times": ["structure search with the learned potential PET-MAD and D3 (88 atoms): 132 s on 16 vCPUs (AMD EPYC).", "r²SCAN+rVV10 potentials and edges of a bulk crystal in our DFT code (2 atoms): 5 s on 16 vCPUs (Intel Xeon).", "HSE06 band edges of a bulk crystal in our DFT code (2 atoms): 6 s on 16 vCPUs (Intel Xeon).", "r²SCAN+rVV10 relaxation of a slab in our DFT code, 3 runs (36 to 88 atoms): 42 to 497 s each on 16 vCPUs (AMD EPYC, Intel Xeon).", "r²SCAN+rVV10 single point of a slab in our DFT code, 3 runs (36 to 88 atoms): 21 to 152 s each on 16 vCPUs (AMD EPYC, Intel Xeon)."]}